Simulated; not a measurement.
{"series": "Core-level shifts of F in germanium", "what_changes": "its site, its partner and the charge", "about": "These values are gathered from the members' own records, and the series may have further members that aren't given here. A pair of members is compared in the methods that have both. The methods disagree on it if two put it in opposite orders, each by more than any stated margin, and it's otherwise too close to tell if one is within that margin. Signs are counted likewise. A percentage is null where the mean size is within the margin. Agreement between methods doesn't show that they're right.", "quantities": [{"quantity": "its F 1s shift, against the line of F_i(-1) in the same crystal, in eV", "methods_and_checks": ["Each is a ΔSCF shift in VASP, with a whole core hole, on r²SCAN's structure in a cell of 216 sites, and is positive for a higher binding energy. A small v is a vacancy. This method missed its lab check: r²SCAN's shifts of hosts' atoms were a mean 56% off those measured for the same bonds at surfaces, at interfaces and in films, mostly too large at charged defects and too small at neutral ones, and its shifts of guests were 89% off. That of Si–H in silicon had the wrong sign, and no metal's line was checked. With one k-point, atoms that should be alike beside a deep defect in silicon can differ in their places and shifts, and the most shifted of them is the one given. This host's narrow gap probably gives it the same error."], "members": [{"member": "Al_Ge–F_i(-2)", "note": "The F has 1 Al at 1.80 Å.", "r²SCAN": 1.16, "HSE06": 1.18, "PBEsol": 1.11}, {"member": "Al_Ge–F_i(0)", "note": "The F has 1 Al at 1.74 Å and 1 Ge at 1.90 Å.", "r²SCAN": 4.16, "HSE06": 4.24, "PBEsol": 3.85}, {"member": "As_Ge–F_i(0)", "note": "The F has 4 Ge at 2.02 to 2.52 Å.", "r²SCAN": 0.99, "HSE06": 1.02, "PBEsol": 0.93}, {"member": "B_Ge–F_i(0)", "note": "The F has 1 B at 1.50 Å and 1 Ge at 1.97 Å.", "r²SCAN": 4.22, "HSE06": 4.34, "PBEsol": 3.96}, {"member": "Bi_Ge–F_i(0)", "note": "The F has 4 Ge at 1.94 to 2.51 Å.", "r²SCAN": 1.33, "HSE06": 1.35, "PBEsol": 1.25}, {"member": "C_Ge–F_i(+1)", "note": "The F has 2 Ge at 1.88 to 1.94 Å.", "r²SCAN": 3.91, "HSE06": 4.02, "PBEsol": 3.57}, {"member": "C_Ge–F_i(-1)", "note": "The F has 4 Ge at 2.11 to 2.58 Å and 1 C at 2.67 Å.", "r²SCAN": 0.82, "HSE06": 0.82, "PBEsol": 0.77}, {"member": "F_i(+1)", "note": "The F has 2 Ge at 1.90 Å.", "r²SCAN": 3.86, "HSE06": 3.99, "PBEsol": 3.54}, {"member": "F_i–F_i(0)", "note": "The F has 2 Ge at 1.94 to 2.15 Å and 1 F at 2.31 Å.", "r²SCAN": 2.27, "HSE06": 2.31, "PBEsol": 2.06}, {"member": "F_i–H_i(0)", "note": "The F has 1 Ge at 1.90 Å.", "r²SCAN": 1.69, "HSE06": 1.72, "PBEsol": 1.59}, {"member": "F_i–O_i(+1)", "note": "The F has 2 Ge at 1.88 to 1.99 Å.", "r²SCAN": 3.75, "HSE06": 3.82, "PBEsol": 3.43}, {"member": "F_i–O_i(-1)", "note": "The F has 4 Ge at 2.13 to 2.72 Å and 1 O at 2.63 Å.", "r²SCAN": 0.33, "HSE06": 0.35, "PBEsol": 0.28}, {"member": "Ga_Ge–F_i(0)", "note": "The F has 1 Ge at 1.86 Å and 1 Ga at 1.93 Å.", "r²SCAN": 3.3, "HSE06": 3.39, "PBEsol": 3.04}, {"member": "In_Ge–F_i(0)", "note": "The F has 1 Ge at 1.85 Å and 1 In at 2.14 Å.", "r²SCAN": 2.95, "HSE06": 3.03, "PBEsol": 2.69}, {"member": "N_Ge–F_i(0)", "note": "The F has 1 Ge at 1.80 Å.", "r²SCAN": 2.19, "HSE06": 2.24, "PBEsol": 1.96}, {"member": "P_Ge–F_i(0)", "note": "The F has 4 Ge at 2.06 to 2.52 Å.", "r²SCAN": 0.82, "HSE06": 0.85, "PBEsol": 0.77}, {"member": "S_Ge–F_i(+1)", "note": "The F has 1 Ge at 1.90 Å.", "r²SCAN": 1.9, "HSE06": 1.94}, {"member": "S_Ge–F_i(-1)", "note": "The F has 2 Ge at 1.85 to 2.39 Å."}, {"member": "Sb_Ge–F_i(0)", "note": "The F has 1 Sb at 2.31 Å and 9 Ge at 2.49 to 2.92 Å.", "r²SCAN": 0.53, "HSE06": 0.53, "PBEsol": 0.47}, {"member": "Si_Ge–F_i(+1)", "note": "The F has 1 Si at 1.69 Å and 1 Ge at 1.99 Å.", "r²SCAN": 4.85, "HSE06": 4.97, "PBEsol": 4.47}, {"member": "Si_Ge–F_i(-1)", "note": "The F has 1 Si at 1.79 Å.", "r²SCAN": 1.8, "HSE06": 1.82, "PBEsol": 1.71}, {"member": "Sn_Ge–F_i(+1)", "note": "The F has 1 Ge at 1.88 Å and 1 Sn at 2.08 Å.", "r²SCAN": 3.63, "HSE06": 3.72, "PBEsol": 3.3}, {"member": "Sn_Ge–F_i(-1)", "note": "The F has 1 Sn at 2.33 Å and 9 Ge at 2.47 to 2.94 Å.", "r²SCAN": 0.18, "HSE06": 0.18, "PBEsol": 0.15}, {"member": "v_Ge–F_i(+1)", "note": "The F has 1 Ge at 1.84 Å. With the hole the far atoms feel only part of the charge that they do of a hole in the perfect crystal (69% in r²SCAN, 67% in HSE06 and 69% in PBEsol). So some charge may have fallen towards that hole, or another final state may lie close by, and this shift is less sure.", "r²SCAN": 2.23, "HSE06": 2.41, "PBEsol": 1.99}, {"member": "v_Ge–F_i(-3)", "note": "The F has 1 Ge at 1.79 Å.", "HSE06": 1.59, "PBEsol": 1.42}]}]}